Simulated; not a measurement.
{"formula": "MnTh3N6", "space_group": "Cmc2_1", "property": "band gap", "method": {"name": "HSE06, without phonons or spin–orbit coupling", "program": "dft", "known_error": "In our tests on 44 magnetic insulators of 3d metals, HSE06 missed the measured gap, mostly an edge of absorption, by 0.7 eV on average, and was usually too wide."}, "notes": ["The least direct gap is taken within one spin.", "HSE06 can hold up moments and open a false gap in a compound that is really a metal, as many with one d electron or a mixed valence are.", "HSE06 with spin–orbit coupling isn't set up here for magnets.", "Spin–orbit coupling, which is left out, may change this gap.", "Coordinates of k are in the reciprocal axes of the conventional cell.", "The remaining notes are on the crystal's structure and ground state.", "r²SCAN can give a metal moments that are too large, or that the real one lacks, and can choose the wrong order."], "values": {"band_gap_eV": 0.64, "gap_type": "indirect", "valence_top_at": "zone-boundary point k = (0, 1, 0)", "conduction_bottom_at": "Γ", "least_direct_gap_eV": 0.82, "least_direct_gap_at": "Γ", "band_gap_with_spin_orbit_eV": null}, "structure": {"cell": {"a": 9.292, "b": 11.839, "c": 5.612}, "sites": [["Mn", "4a", 0, 0.1931, 0], ["Th", "4a", 0, 0.3962, 0.4218], ["Th", "8b", 0.1998, 0.107, 0.4457], ["N", "4a", 0, 0.0579, 0.1137], ["N", "4a", 0, 0.2077, 0.6918], ["N", "8b", 0.1454, 0.256, 0.1437], ["N", "8b", 0.1596, 0.4932, 0.688]], "relaxed_in": "r²SCAN", "starting_structure": "a guess, made by putting other elements into a known structure and scaling its cell"}, "ground_state": {"method": "r²SCAN", "program": "dft", "energy_above_hull_meV_per_atom": 59, "band_gap_eV": 0.0, "band_gap_with_spin_orbit_eV": 0.0, "magnetic_order": "ferromagnetic"}, "notes_on_the_results": {"notes": ["Both edges belong to the majority spin.", "The structure was relaxed as a metal's, since r²SCAN leaves it no gap."]}, "run_times": {"this_property": ["HSE06 single point with band energies, 2 runs (20 atoms, 54 k-points, spin-polarised): 3.5 min (bands at 4 k-points) and 3.7 min (bands at 13 k-points) on 16 vCPUs (Intel Xeon).", "HSE06 single point with band energies (20 atoms, 54 k-points, bands at 13 k-points, spin-polarised): 4.3 min on 32 vCPUs (Intel Xeon).", "PBEsol+U single point, 5 runs (20 atoms, 8 k-points, spin-polarised): 16 to 26 s each on 4 vCPUs (Intel Xeon), summing to 1.8 min.", "PBEsol+U search for the lowest filling of the orbitals (20 atoms, 8 k-points, spin-polarised, light settings): 2.4 min on 4 vCPUs (Intel Xeon).", "Together these used 4.5 vCPU-hours."]}}